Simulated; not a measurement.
{"series": "incorporation of an adatom, as the dopant changes (its sublattice: anion sites; crystal: GaP; face: (110); cover: none)", "what_changes": "the dopant", "about": "These values are gathered from the members' own records, and the series may have further members that aren't given here. A pair of members is compared in the methods that have both. The methods disagree on it if two put it in opposite orders, each by more than any stated margin, and it's otherwise too close to tell if one is within that margin. Signs are counted likewise. A percentage is null where the mean size is within the margin. Agreement between methods doesn't show that they're right.", "quantities": [{"quantity": "the incorporation energy, in eV", "methods_and_checks": ["Plane-wave PAW DFT on slabs in the DFT code, with no zero-point terms. A learned potential proposed the structures, r²SCAN+rVV10 converged them, and any other method is a single point on those. This sort of energy hasn't been checked against measurements. RPBE has no dispersion term, so can put a state that dispersion binds, as it does a large adsorbed molecule, far too high. The methods' agreement is therefore also counted without it."], "members": [{"member": "Bi", "r²SCAN+rVV10": 0.9, "HSE06-D3(BJ)": 0.91, "rev-vdW-DF2": 0.75, "RPBE": 0.79}, {"member": "N", "note": "Its own record lists a doubt.", "r²SCAN+rVV10": -0.26, "HSE06-D3(BJ)": -0.22, "rev-vdW-DF2": -0.25, "RPBE": -0.27}], "agreement": {"margin": 0.03, "all methods but RPBE": {"on_each_member's_sign": {"agree": 2, "disagree": 0}, "on_each_pair's_order": {"agree": 1, "disagree": 0}}, "all methods": {"on_each_member's_sign": {"agree": 2, "disagree": 0}, "on_each_pair's_order": {"agree": 1, "disagree": 0}}, "HSE06-D3(BJ) against r²SCAN+rVV10": {"on_each_member's_sign": {"agree": 2, "disagree": 0}, "on_each_pair's_order": {"agree": 1, "disagree": 0}, "mean_difference": 0.025, "mean_absolute_difference_as_percent_of_the_mean_size": 4.3, "mean_absolute_difference_in_changes_between_members_as_percent_of_their_mean_size": 2.6}, "rev-vdW-DF2 against r²SCAN+rVV10": {"on_each_member's_sign": {"agree": 2, "disagree": 0}, "on_each_pair's_order": {"agree": 1, "disagree": 0}, "mean_difference": -0.07, "mean_absolute_difference_as_percent_of_the_mean_size": 13.8, "mean_absolute_difference_in_changes_between_members_as_percent_of_their_mean_size": 13.8}, "RPBE against r²SCAN+rVV10": {"on_each_member's_sign": {"agree": 2, "disagree": 0}, "on_each_pair's_order": {"agree": 1, "disagree": 0}, "mean_difference": -0.06, "mean_absolute_difference_as_percent_of_the_mean_size": 10.3, "mean_absolute_difference_in_changes_between_members_as_percent_of_their_mean_size": 8.6}}}]}